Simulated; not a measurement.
{"series": "Adsorption of chlorinating gases on hydroxylated α-Al₂O₃(0001), with 15.3 bridging OH per nm², beyond DFT", "what_changes": "the gas", "about": "These values are gathered from the members' own records, and the series may have further members that aren't given here. A pair of members is compared in the methods that have both. The methods disagree on it if two put it in opposite orders, each by more than any stated margin, and it's otherwise too close to tell if one is within that margin. Signs are counted likewise. A percentage is null where the mean size is within the margin. Agreement between methods doesn't show that they're right.", "quantities": [{"quantity": "adsorption energy, in eV", "methods_and_checks": ["Plane-wave PAW DFT, with one adsorbate in a periodic slab's cell. A learned potential proposed the poses, r²SCAN+rVV10 relaxed the best, and the other functionals took its lowest structure, which they relaxed again on metals and left as it was elsewhere, so another form may be lower in them. Each value is for the lowest structure found in which the adsorbate stays whole, counted from the clean slab and the free adsorbate, and is negative for binding. A member that reacted in every start, or in effect in its lowest structure, is missing. Reactions weren't searched for and no barrier was calculated, so a member with no remark on a lower product may be only metastable too. Members can also differ in their cell, as each one's coverage shows, and unlike surfaces in their slab's thickness and in how fully they're ended. The methods beyond DFT are single points on r²SCAN+rVV10's structures. The RPA takes the whole slab and PBEsol's orbitals, and rSE adds renormalised single excitations. A CCSD(T)-corrected value is RPA+rSE's on the slab, or failing that r²SCAN+rVV10's, plus CCSD(T)'s difference from it on a capped cluster."], "members": [{"member": "HCl", "note": "0.7 per nm²; hydrogen-bonded; the search also met a lower product of a reaction, at -1.04 eV in r²SCAN+rVV10; in r²SCAN+rVV10 its class is unchecked against measurements; in RPA+rSE its class is unchecked against measurements", "RPA+rSE": -0.36, "RPA": -0.25, "r²SCAN+rVV10": -0.5, "rev-vdW-DF2": -0.45, "RPBE-D3": -0.46, "HSE06-D3": -0.51, "ωB97M-V": -0.38}, {"member": "BCl3", "note": "0.7 per nm²; B bonded to the surface's O at 1.47 Å, hydrogen-bonded, with 1 Al–O bond of the slab opened; in r²SCAN+rVV10 its class is unchecked against measurements; in RPA+rSE its class is unchecked against measurements", "RPA+rSE": -1.35, "RPA": -1.22, "r²SCAN+rVV10": -1.49, "rev-vdW-DF2": -1.41, "RPBE-D3": -1.31, "HSE06-D3": -1.65, "ωB97M-V": -1.53}], "agreement": {"margin": 0.05, "all methods": {"on_each_member's_sign": {"agree": 2, "disagree": 0}, "on_each_pair's_order": {"agree": 1, "disagree": 0}}, "RPA against RPA+rSE": {"on_each_member's_sign": {"agree": 2, "disagree": 0}, "on_each_pair's_order": {"agree": 1, "disagree": 0}, "mean_difference": 0.12, "mean_absolute_difference_as_percent_of_the_mean_size": 14.0, "mean_absolute_difference_in_changes_between_members_as_percent_of_their_mean_size": 2.0}, "r²SCAN+rVV10 against RPA+rSE": {"on_each_member's_sign": {"agree": 2, "disagree": 0}, "on_each_pair's_order": {"agree": 1, "disagree": 0}, "mean_difference": -0.14, "mean_absolute_difference_as_percent_of_the_mean_size": 16.4, "mean_absolute_difference_in_changes_between_members_as_percent_of_their_mean_size": 0.0}, "rev-vdW-DF2 against RPA+rSE": {"on_each_member's_sign": {"agree": 2, "disagree": 0}, "on_each_pair's_order": {"agree": 1, "disagree": 0}, "mean_difference": -0.075, "mean_absolute_difference_as_percent_of_the_mean_size": 8.8, "mean_absolute_difference_in_changes_between_members_as_percent_of_their_mean_size": 3.0}, "RPBE-D3 against RPA+rSE": {"on_each_member's_sign": {"agree": 2, "disagree": 0}, "on_each_pair's_order": {"agree": 1, "disagree": 0}, "mean_difference": -0.03, "mean_absolute_difference_as_percent_of_the_mean_size": 8.2, "mean_absolute_difference_in_changes_between_members_as_percent_of_their_mean_size": 14.1}, "HSE06-D3 against RPA+rSE": {"on_each_member's_sign": {"agree": 2, "disagree": 0}, "on_each_pair's_order": {"agree": 1, "disagree": 0}, "mean_difference": -0.225, "mean_absolute_difference_as_percent_of_the_mean_size": 26.3, "mean_absolute_difference_in_changes_between_members_as_percent_of_their_mean_size": 15.2}, "ωB97M-V against RPA+rSE": {"on_each_member's_sign": {"agree": 2, "disagree": 0}, "on_each_pair's_order": {"agree": 1, "disagree": 0}, "mean_difference": -0.1, "mean_absolute_difference_as_percent_of_the_mean_size": 11.7, "mean_absolute_difference_in_changes_between_members_as_percent_of_their_mean_size": 16.2}}}]}